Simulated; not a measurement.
{"series": "Local modes of B_Si–Sc_Si in 4H-SiC, by charge", "what_changes": "the charge", "about": "These values are gathered from the members' own records, and the series may have further members that aren't given here. A pair of members is compared in the methods that have both. The methods disagree on it if two put it in opposite orders, each by more than any stated margin, and it's otherwise too close to tell if one is within that margin. Signs are counted likewise. A percentage is null where the mean size is within the margin. Agreement between methods doesn't show that they're right.", "quantities": [{"quantity": "the harmonic wavenumber of the highest local vibrational mode of the defect's light atoms and their neighbours, in cm⁻¹", "methods_and_checks": ["Plane-wave PAW DFT in VASP, by finite displacements, in cells of 64 to 224 sites. Each method relaxes the defect itself, on one fixed lattice. A mode counts as local only outside the host's phonon bands, so a defect with none may still vibrate faster than one whose mode lies in a gap between them. Another method's value is for the mode that is highest in r²SCAN, though it may not be that method's own highest. It's r²SCAN's value times their ratio, which may be from a smaller cell or fewer k-points. A small v is a vacancy. For modes of heavier atoms, r²SCAN passed a check against 45 measured lines in semiconductors, with none in an oxide. It found no mode for one. Its harmonic values of the rest were 2.0% off on average and 9% at worst, and its changes between defects in one host were 8% off, with the right sign in 269 of the 270 that were over 3%. HSE06 was about 2% off, and PBEsol and RPBE 3 to 4% too low."], "members": [{"member": "-1", "note": "In r²SCAN it lies in the gap between the host's phonon bands, from 627 to 740 cm⁻¹. The light atom with the largest share is B (16%), which is nearest to C at 1.69 Å and C at 1.74 Å.", "r²SCAN": 711.0, "HSE06": 728.0, "PBEsol": 716.0, "RPBE": 720.0}, {"member": "0", "note": "In r²SCAN it lies 2% above the host's phonon bands, but so near them that the longest longitudinal optical waves, which the cell lacks, may reach it. The light atom with the largest share is B (35%), which is nearest to C at 1.61 Å and C at 1.67 Å.", "r²SCAN": 974.0, "HSE06": 987.0, "PBEsol": 967.0, "RPBE": 972.0}], "agreement": {"margin": 10.0, "all methods": {"on_each_member's_sign": {"agree": 2, "disagree": 0}, "on_each_pair's_order": {"agree": 1, "disagree": 0}}, "HSE06 against r²SCAN": {"on_each_member's_sign": {"agree": 2, "disagree": 0}, "on_each_pair's_order": {"agree": 1, "disagree": 0}, "mean_difference": 15.0, "mean_absolute_difference_as_percent_of_the_mean_size": 1.8, "mean_absolute_difference_in_changes_between_members_as_percent_of_their_mean_size": 1.5}, "PBEsol against r²SCAN": {"on_each_member's_sign": {"agree": 2, "disagree": 0}, "on_each_pair's_order": {"agree": 1, "disagree": 0}, "mean_difference": -1.0, "mean_absolute_difference_as_percent_of_the_mean_size": 0.7, "mean_absolute_difference_in_changes_between_members_as_percent_of_their_mean_size": 4.6}, "RPBE against r²SCAN": {"on_each_member's_sign": {"agree": 2, "disagree": 0}, "on_each_pair's_order": {"agree": 1, "disagree": 0}, "mean_difference": 3.5, "mean_absolute_difference_as_percent_of_the_mean_size": 0.7, "mean_absolute_difference_in_changes_between_members_as_percent_of_their_mean_size": 4.2}}}]}